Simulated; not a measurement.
{"subject": "Diffusion of N along the (11-24)[1-100] symmetric tilt boundary of Ru (hcp)", "series": ["Solutes and the host's own atoms diffusing along the (11-24)[1-100] symmetric tilt boundary of Ru (hcp), in which the moving element changes", "Diffusion of N along grain boundaries of Ru (hcp), in which the boundary changes", "Diffusion of N along the (11-24)[1-100] symmetric tilt boundary of metals, in which the host changes"], "method": "Plane-wave PAW r²SCAN, at a cutoff of 510 eV, with no spin–orbit coupling, zero-point energy, tunnelling or entropy. The periodic cell has 120 sites and one defect, 8.3 Å from its images. Its size is fixed, as are the atoms at its second boundary, 12.9 Å away. The perfect crystal's cell has 96 sites, and meshes that are about as dense. A learned potential proposed the defect's forms and the hops between them, some of several atoms at once, within about 4.5 Å of the boundary. An optimiser of ours then relaxed on r²SCAN's forces the forms that might be lowest, and the forms and saddles of the lowest routes, aiming at 0.03 eV/Å, on 6 k-points and with a Gaussian smearing of 0.25 eV. Those runs had no spin. Hops in which atoms pass from site to site in a ring round the cell were left out. Each relaxed hop was traced from end to end, in steps that move no atom by more than about 1 Å, so a short one may have no points but its ends and its top. No frequencies were calculated. Each energy is a single point on 34 k-points, with a search for lower electronic states, extrapolated from a smearing of 0.15 eV. There the program solves a few k-points and interpolates to the rest, and the search's trials take a coarser mesh. The other methods are such single points on r²SCAN's deciding structures, on 34 k-points, scaled to their own volume of Ru: PBEsol (480 eV, lengths × 0.9954) and RPBE (480 eV, lengths × 1.0116). Lengths, charges and moments are r²SCAN's. A route is a chain of hops that carries N on without end, at least partly along the named direction, and its migration barrier is its highest point over that defect's lowest form. Each activation energy counts from the lowest state in its own cell, so where the boundary binds the mover it can have a higher one than the crystal and still carry more. An activation energy adds the cost of forming that defect from the lowest state of N in the same cell, with the host's atoms taken from or given to the perfect crystal. N was made to travel only as an interstitial.", "known_errors": "In random cases without a gap, a second search, twice as hard and on another potential, changed the easiest direction's value by 0.03 eV on average (2% of the mean value), and by over 0.1 eV in 4 of 32, and the other direction's by 0.02 eV on average (1% of the mean value), and by over 0.1 eV in 3 of 32. In tests, mostly of metals' grain boundaries, a new search in a cell of about twice the area changed the easiest direction's value by 0.15 eV on average (8% of the mean value), and by over 0.1 eV in 7 of 12, and the other direction's by 0.13 eV on average (6% of the mean value), and by over 0.1 eV in 3 of 11. One ordered boundary or interface at 0 K isn't a real one, which is more disordered and has many routes.", "lab_check": "This sort missed its lab check, of activation energies in metals. Differences between guests in one metal were off by 0.41 eV, or 148% of their measured size. Differences between metals' self-diffusion were off by 0.50 eV, or 54% of their measured size. Most guests' measurements are of the triple product, which includes segregation, and were compared with the route's top over the guest in the perfect crystal. The median of three of our higher-energy boundaries stood for a polycrystal. Each was taken in its easiest direction, though a real polycrystal needs the harder ones too.", "clean_boundary": {"method": "r²SCAN", "crystal": "hcp", "disorientation_deg": 76.47, "energy_J_m2": 1.985, "excess_volume_A": 0.33, "work_of_separation_J_m2": 5.03, "roomiest_hole_radius_A": 2.19, "roomiest_hole_radius_in_the_bulk_A": 1.89, "repeat_in_coincidence_cells": 1, "found_by": "A search of 1,062 trials on interatomic potentials, ranked by the learned PET-MAD, varied the grains' slide, the boundary's number of atoms and its repeat, at the crystal's composition. r²SCAN relaxed the lowest candidates, and this is the lowest of those that ended soundly, or the simplest that ties with it."}, "in_the_perfect_crystal": [{"defect": "N on a site", "searched": {"PET-MAD": {"starts": 7, "forms": 3}, "r²SCAN": {"forms": 1}}, "forms": [{"form": "A", "N": {"neighbours_A": {"Ru": [1.98, 1.98, 1.98, 1.98, 2.05]}, "next_atom_beyond_those_A": 3.24, "Voronoi_volume_A3": 11.2, "from_the_nearest_Ru_site_A": 1.76, "Bader_charge_e": -1.04}, "over_the_lowest_form_eV": {"r²SCAN": 0.0}}], "lowest_form_over_the_lowest_state_of_N_here_eV": {"r²SCAN": 1.59, "PBEsol": 1.79, "RPBE": 1.47}}, {"defect": "N as an interstitial", "searched": {"PET-MAD": {"starts": 23, "forms": 2, "paths": 15}, "r²SCAN": {"forms": 2, "paths": 2, "further_tops_looked_at": 1}}, "forms": [{"form": "A", "N": {"neighbours_A": {"Ru": [2.01, 2.01, 2.01, 2.01, 2.01, 2.01]}, "next_atom_beyond_those_A": 3.35, "Voronoi_volume_A3": 8.1, "Bader_charge_e": -1.13}, "over_the_lowest_form_eV": {"r²SCAN": 0.0}}], "lowest_form_over_the_lowest_state_of_N_here_eV": {"r²SCAN": 0.0, "PBEsol": 0.0, "RPBE": 0.0}, "main_hops": [{"hop": 1, "between_forms": ["A", "A"], "atoms_that_move_A": [["N", 2.13]], "N_at_the_top": {"neighbours_A": {"Ru": [1.81, 1.82, 1.82]}, "next_atom_beyond_those_A": 2.66, "Voronoi_volume_A3": 9.3, "Bader_charge_e": -0.94}, "top_over_its_two_ends_eV": {"r²SCAN": [1.01, 1.01]}, "top_over_the_lowest_form_eV": {"r²SCAN": 1.01}}], "lowest_route_in_any_direction": {"hops_in_a_repeat": 2, "repeat_A": 4.26, "highest_hop": 1, "migration_barrier_eV": {"r²SCAN": 1.01, "PBEsol": 1.06, "RPBE": 0.88}}}], "at_the_boundary": [{"defect": "N on a site", "searched": {"PET-MAD": {"starts": 22, "forms": 9}, "r²SCAN": {"forms": 2}}, "forms": [{"form": "A", "N": {"height_A": 0.87, "neighbours_A": {"Ru": [1.92, 2.0, 2.05, 2.06]}, "next_atom_beyond_those_A": 2.64, "Voronoi_volume_A3": 11.7, "from_the_nearest_Ru_site_A": 1.08, "Bader_charge_e": -0.97}, "over_the_lowest_form_eV": {"r²SCAN": 0.0}}], "lowest_form_over_the_lowest_state_of_N_here_eV": {"r²SCAN": 1.02, "PBEsol": 1.07, "RPBE": 0.92}}, {"defect": "N as an interstitial", "searched": {"PET-MAD": {"starts": 65, "forms": 20, "paths": 191}, "r²SCAN": {"forms": 5, "paths": 6, "further_tops_looked_at": 6}}, "forms": [{"form": "A", "N": {"height_A": 0.0, "neighbours_A": {"Ru": [1.9, 2.02, 2.02, 2.1, 2.11]}, "next_atom_beyond_those_A": 3.05, "Voronoi_volume_A3": 10.3, "Bader_charge_e": -1.02}, "over_the_lowest_form_eV": {"r²SCAN": 0.0}}, {"form": "B", "N": {"height_A": 0.0, "neighbours_A": {"Ru": [1.94, 1.98, 1.98, 2.09, 2.3, 2.3]}, "next_atom_beyond_those_A": 3.17, "Voronoi_volume_A3": 9.8, "Bader_charge_e": -1.06}, "over_the_lowest_form_eV": {"r²SCAN": 0.54}}, {"form": "C", "N": {"height_A": 0.0, "neighbours_A": {"Ru": [1.92, 2.02, 2.02, 2.1, 2.1]}, "next_atom_beyond_those_A": 3.05, "Voronoi_volume_A3": 10.5, "Bader_charge_e": -1.02}, "over_the_lowest_form_eV": {"r²SCAN": 0.55}}, {"form": "D", "N": {"height_A": 0.93, "neighbours_A": {"Ru": [1.95, 1.96, 1.98, 2.03, 2.04]}, "next_atom_beyond_those_A": 2.85, "Voronoi_volume_A3": 9.6, "Bader_charge_e": -1.04}, "over_the_lowest_form_eV": {"r²SCAN": 0.89}}, {"form": "E", "N": {"height_A": 1.22, "neighbours_A": {"Ru": [1.86, 1.88, 1.9, 1.92]}, "next_atom_beyond_those_A": 2.93, "Voronoi_volume_A3": 10.1, "Bader_charge_e": -0.99}, "over_the_lowest_form_eV": {"r²SCAN": 1.02}}], "lowest_form_over_the_lowest_state_of_N_here_eV": {"r²SCAN": 0.0, "PBEsol": 0.0, "RPBE": 0.0}, "main_hops": [{"hop": 1, "between_forms": ["A", "B"], "atoms_that_move_A": [["N", 1.43]], "N_at_the_top": {"height_A": 0.0, "neighbours_A": {"Ru": [1.9, 1.9, 1.94, 2.24]}, "next_atom_beyond_those_A": 2.75, "Voronoi_volume_A3": 10.4, "Bader_charge_e": -0.97}, "top_over_its_two_ends_eV": {"r²SCAN": [0.64, 0.09]}, "top_over_the_lowest_form_eV": {"r²SCAN": 0.64}}, {"hop": 2, "between_forms": ["C", "B"], "atoms_that_move_A": [["N", 1.26]], "N_at_the_top": {"height_A": 0.0, "neighbours_A": {"Ru": [1.91, 1.91, 1.91]}, "next_atom_beyond_those_A": 2.42, "Voronoi_volume_A3": 10.5, "Bader_charge_e": -0.96}, "top_over_its_two_ends_eV": {"r²SCAN": [0.17, 0.18]}, "top_over_the_lowest_form_eV": {"r²SCAN": 0.72}}, {"hop": 3, "between_forms": ["A", "D"], "atoms_that_move_A": [["N", 1.8]], "N_at_the_top": {"height_A": 0.52, "neighbours_A": {"Ru": [1.94, 1.97, 2.03, 2.21, 2.39, 2.39]}, "next_atom_beyond_those_A": 2.74, "Voronoi_volume_A3": 9.9, "Bader_charge_e": -1.03}, "top_over_its_two_ends_eV": {"r²SCAN": [1.16, 0.27]}, "top_over_the_lowest_form_eV": {"r²SCAN": 1.16}}, {"hop": 4, "between_forms": ["C", "B"], "atoms_that_move_A": [["N", 2.54]], "N_at_the_top": {"height_A": 0.0, "neighbours_A": {"Ru": [1.82, 1.88, 1.89]}, "next_atom_beyond_those_A": 2.55, "Voronoi_volume_A3": 10.7, "Bader_charge_e": -0.99}, "top_over_its_two_ends_eV": {"r²SCAN": [0.77, 0.78]}, "top_over_the_lowest_form_eV": {"r²SCAN": 1.33}}, {"hop": 5, "between_forms": ["D", "E"], "atoms_that_move_A": [["N", 1.49]], "N_at_the_top": {"height_A": 1.08, "neighbours_A": {"Ru": [1.84, 1.86, 1.92]}, "next_atom_beyond_those_A": 2.31, "Voronoi_volume_A3": 10.2, "Bader_charge_e": -0.99}, "top_over_its_two_ends_eV": {"r²SCAN": [0.73, 0.61]}, "top_over_the_lowest_form_eV": {"r²SCAN": 1.62}}, {"hop": 6, "between_forms": ["B", "E"], "atoms_that_move_A": [["N", 1.69]], "N_at_the_top": {"height_A": 0.67, "neighbours_A": {"Ru": [1.85, 1.88, 1.91]}, "next_atom_beyond_those_A": 2.39, "Voronoi_volume_A3": 10.2, "Bader_charge_e": -1.0}, "top_over_its_two_ends_eV": {"r²SCAN": [1.09, 0.62]}, "top_over_the_lowest_form_eV": {"r²SCAN": 1.63}}], "lowest_route_along_[1-100]": {"hops_in_a_repeat": 4, "repeat_A": {"[1-100]": 4.68, "[22-4-3]": 0.0}, "highest_hop": 6, "migration_barrier_eV": {"r²SCAN": 1.63, "PBEsol": 1.74, "RPBE": 1.49}}, "lowest_route_along_[22-4-3]": {"hops_in_a_repeat": 4, "repeat_A": {"[1-100]": 0.0, "[22-4-3]": 6.89}, "highest_hop": 4, "migration_barrier_eV": {"r²SCAN": 1.33, "PBEsol": 1.41, "RPBE": 1.18}}}], "result": {"in the perfect crystal": {"carried_in_r²SCAN_by": "N as an interstitial", "activation_energy_eV": {"r²SCAN": 1.01, "PBEsol": 1.06, "RPBE": 0.88}}, "along [1-100]": {"carried_in_r²SCAN_by": "N as an interstitial", "activation_energy_eV": {"r²SCAN": 1.63, "PBEsol": 1.74, "RPBE": 1.49}}, "along [22-4-3]": {"carried_in_r²SCAN_by": "N as an interstitial", "activation_energy_eV": {"r²SCAN": 1.33, "PBEsol": 1.41, "RPBE": 1.18}}, "segregation_energy_eV_negative_if_bound": {"r²SCAN": -1.8, "PBEsol": -1.84, "RPBE": -1.66}, "easiest_top_over_the_lowest_state_in_the_perfect_crystal_eV": {"r²SCAN": -0.47, "PBEsol": -0.42, "RPBE": -0.49}, "easiest_direction_less_the_perfect_crystal_eV": {"r²SCAN": 0.32, "PBEsol": 0.35, "RPBE": 0.3}, "agreement": "The methods agree on the sign. In r²SCAN, PBEsol and RPBE the activation energy is higher along the boundary. They span 0.05 eV, or 14% of the largest.", "with_the_segregation_energy_counted": {"about": "That difference plus the segregation energy is the change in the activation energy of the flux of N, while it's dilute and in equilibrium with the perfect crystal. A strongly bound one soon fills its sites, and then gains less.", "easiest_direction_less_the_perfect_crystal_eV": {"r²SCAN": -1.48, "PBEsol": -1.49, "RPBE": -1.36}, "agreement": "The methods agree on the sign. In r²SCAN, PBEsol and RPBE that flux has a lower activation energy along the boundary. They span 0.13 eV, or 9% of the largest."}, "log10_rates": {"about": "The common logarithm of (kT/h) exp(−E/kT), per second, with that activation energy as E. The prefactor is assumed, and entropies and correlation are left out, so it may be off by a few powers of ten.", "at_100_C": {"easiest direction": {"r²SCAN": -5.1, "PBEsol": -6.2, "RPBE": -3.0, "spread": 3.2}, "perfect crystal": {"r²SCAN": -0.8, "PBEsol": -1.4, "RPBE": 1.0, "spread": 2.4}}, "at_400_C": {"easiest direction": {"r²SCAN": 3.2, "PBEsol": 2.6, "RPBE": 4.3, "spread": 1.7}, "perfect crystal": {"r²SCAN": 5.6, "PBEsol": 5.2, "RPBE": 6.6, "spread": 1.4}}}}, "structures": {"of": "N as an interstitial, at the boundary, relaxed in r²SCAN", "cell_A": [[4.6836, -6.8859, 0.0], [4.6836, 6.8859, 0.0], [0.0, 0.0, 25.7668]], "boundary_at_z_A": 12.88, "symbols": "Ru Ru Ru Ru Ru Ru Ru Ru Ru Ru Ru Ru Ru Ru Ru Ru Ru Ru Ru Ru Ru Ru Ru Ru Ru Ru Ru Ru Ru Ru Ru Ru Ru Ru Ru Ru Ru Ru Ru Ru Ru Ru Ru Ru Ru Ru Ru Ru Ru Ru Ru Ru Ru Ru Ru Ru Ru Ru Ru Ru Ru Ru Ru Ru Ru Ru Ru Ru Ru Ru Ru Ru Ru Ru Ru Ru Ru Ru Ru Ru Ru Ru Ru Ru Ru Ru Ru Ru Ru Ru Ru Ru Ru Ru Ru Ru Ru Ru Ru Ru Ru Ru Ru Ru Ru Ru Ru Ru Ru Ru Ru Ru Ru Ru Ru Ru Ru Ru Ru Ru N", "lowest_form_A": [[2.74, 0.72, 0.0], [4.29, 4.16, 0.0], [0.39, 1.71, 1.16], [1.95, 5.15, 1.16], [4.28, 6.17, 1.78], [2.75, 2.72, 1.78], [2.75, 2.72, 23.99], [4.28, 6.17, 23.99], [1.95, 5.15, 24.6], [0.39, 1.71, 24.6], [7.42, 0.72, 0.0], [8.97, 4.16, 0.0], [5.08, 1.71, 1.16], [6.63, 5.15, 1.16], [8.96, 6.17, 1.78], [7.43, 2.72, 1.78], [7.43, 2.72, 23.99], [8.96, 6.17, 23.99], [6.63, 5.15, 24.6], [5.08, 1.71, 24.6], [1.98, 0.39, 2.61], [0.36, 3.83, 2.61], [4.26, 1.45, 3.55], [2.77, 4.89, 3.55], [0.39, 5.95, 4.33], [1.95, 2.51, 4.33], [2.73, 0.12, 5.18], [4.3, 3.57, 5.18], [1.95, 4.64, 6.0], [0.4, 1.19, 6.0], [2.73, 2.25, 6.86], [4.29, 5.69, 6.85], [0.39, 3.32, 7.68], [1.95, 6.76, 7.67], [2.73, 4.37, 8.54], [4.29, 0.94, 8.5], [0.43, 5.44, 9.32], [1.92, 2.0, 9.32], [2.7, 6.52, 10.18], [4.32, 3.03, 10.25], [1.92, 4.1, 11.09], [0.4, 0.71, 11.07], [2.75, 1.68, 11.72], [4.32, 5.2, 11.69], [1.88, 6.37, 12.88], [0.35, 2.67, 12.88], [4.32, 5.2, 14.08], [2.75, 1.68, 14.04], [0.4, 0.71, 14.7], [1.92, 4.1, 14.67], [2.7, 6.52, 15.59], [4.32, 3.03, 15.52], [0.43, 5.44, 16.45], [1.92, 2.0, 16.44], [4.29, 0.94, 17.26], [2.73, 4.37, 17.23], [1.95, 6.76, 18.1], [0.38, 3.32, 18.09], [2.73, 2.25, 18.91], [4.29, 5.69, 18.92], [1.95, 4.64, 19.77], [0.4, 1.19, 19.77], [4.3, 3.57, 20.59], [2.73, 0.12, 20.59], [1.95, 2.51, 21.44], [0.39, 5.95, 21.44], [4.26, 1.45, 22.22], [2.77, 4.89, 22.22], [1.98, 0.39, 23.15], [0.36, 3.83, 23.15], [6.66, 0.39, 2.61], [5.04, 3.83, 2.61], [8.94, 1.45, 3.55], [7.45, 4.89, 3.55], [5.07, 5.96, 4.32], [6.64, 2.51, 4.33], [7.41, 0.12, 5.18], [8.98, 3.57, 5.18], [6.63, 4.64, 6.0], [5.08, 1.19, 6.0], [7.42, 2.25, 6.85], [8.97, 5.69, 6.86], [5.06, 3.31, 7.68], [6.64, 6.76, 7.68], [7.42, 4.37, 8.53], [8.99, 0.93, 8.52], [5.12, 5.42, 9.29], [6.6, 2.0, 9.3], [7.38, 6.49, 10.24], [9.01, 3.06, 10.24], [6.61, 4.15, 11.07], [5.09, 0.7, 11.06], [7.41, 1.74, 11.69], [8.93, 5.17, 11.72], [6.6, 6.14, 12.88], [5.12, 2.69, 12.88], [8.94, 5.17, 14.04], [7.42, 1.74, 14.07], [5.09, 0.7, 14.71], [6.61, 4.15, 14.69], [7.38, 6.49, 15.53], [9.01, 3.06, 15.52], [5.12, 5.42, 16.48], [6.6, 2.0, 16.46], [8.99, 0.93, 17.24], [7.42, 4.37, 17.24], [6.64, 6.76, 18.09], [5.06, 3.31, 18.09], [7.42, 2.25, 18.91], [8.98, 5.69, 18.9], [6.63, 4.64, 19.77], [5.08, 1.19, 19.77], [8.98, 3.57, 20.59], [7.41, 0.12, 20.59], [6.64, 2.51, 21.44], [5.07, 5.96, 21.44], [8.94, 1.45, 22.22], [7.46, 4.89, 22.22], [6.66, 0.39, 23.16], [5.04, 3.83, 23.15], [2.68, 4.64, 12.88]], "top_of_the_easiest_route_A": [[2.74, 0.72, 0.0], [4.29, 4.16, 0.0], [0.39, 1.71, 1.16], [1.95, 5.15, 1.16], [4.28, 6.17, 1.78], [2.75, 2.72, 1.78], [2.75, 2.72, 23.99], [4.28, 6.17, 23.99], [1.95, 5.15, 24.6], [0.39, 1.71, 24.6], [7.42, 0.72, 0.0], [8.97, 4.16, 0.0], [5.08, 1.71, 1.16], [6.63, 5.15, 1.16], [8.96, 6.17, 1.78], [7.43, 2.72, 1.78], [7.43, 2.72, 23.99], [8.96, 6.17, 23.99], [6.63, 5.15, 24.6], [5.08, 1.71, 24.6], [1.98, 0.39, 2.61], [0.36, 3.83, 2.61], [4.26, 1.45, 3.55], [2.77, 4.89, 3.55], [0.39, 5.95, 4.32], [1.95, 2.51, 4.32], [2.72, 0.12, 5.17], [4.3, 3.57, 5.18], [1.95, 4.63, 5.99], [0.4, 1.19, 5.99], [2.74, 2.24, 6.85], [4.29, 5.68, 6.86], [0.38, 3.31, 7.66], [1.96, 6.75, 7.67], [2.74, 4.36, 8.52], [4.3, 0.93, 8.51], [0.42, 5.44, 9.29], [1.91, 2.0, 9.28], [2.71, 6.47, 10.26], [4.36, 3.06, 10.22], [1.92, 4.15, 11.04], [0.41, 0.7, 11.06], [2.81, 1.68, 11.6], [4.29, 5.16, 11.73], [1.94, 6.16, 12.88], [-0.11, 2.98, 12.88], [4.29, 5.16, 14.04], [2.81, 1.68, 14.16], [0.41, 0.7, 14.71], [1.93, 4.15, 14.73], [2.71, 6.47, 15.51], [4.36, 3.06, 15.54], [0.42, 5.44, 16.48], [1.91, 2.0, 16.49], [4.3, 0.93, 17.25], [2.74, 4.36, 17.25], [1.96, 6.75, 18.1], [0.38, 3.31, 18.11], [2.74, 2.24, 18.92], [4.29, 5.69, 18.91], [1.95, 4.64, 19.77], [0.4, 1.19, 19.78], [4.3, 3.57, 20.59], [2.72, 0.12, 20.6], [1.95, 2.51, 21.44], [0.39, 5.95, 21.44], [4.26, 1.44, 22.22], [2.77, 4.89, 22.22], [1.98, 0.39, 23.16], [0.36, 3.83, 23.16], [6.66, 0.39, 2.61], [5.04, 3.83, 2.61], [8.94, 1.44, 3.55], [7.45, 4.89, 3.55], [5.07, 5.95, 4.32], [6.64, 2.51, 4.32], [7.41, 0.12, 5.17], [8.98, 3.57, 5.17], [6.63, 4.63, 5.99], [5.08, 1.19, 5.99], [7.42, 2.24, 6.85], [8.97, 5.69, 6.85], [5.07, 3.31, 7.67], [6.64, 6.75, 7.66], [7.41, 4.37, 8.51], [8.98, 0.93, 8.52], [5.11, 5.46, 9.33], [6.61, 1.98, 9.29], [7.38, 6.47, 10.21], [8.98, 3.06, 10.19], [6.63, 4.15, 11.1], [5.12, 0.7, 11.07], [7.38, 1.7, 11.68], [8.97, 5.22, 11.68], [6.65, 6.13, 12.88], [5.09, 2.7, 12.88], [8.97, 5.22, 14.09], [7.38, 1.7, 14.08], [5.12, 0.71, 14.7], [6.63, 4.15, 14.67], [7.38, 6.48, 15.56], [8.98, 3.07, 15.58], [5.11, 5.46, 16.44], [6.6, 1.98, 16.48], [8.98, 0.93, 17.24], [7.4, 4.37, 17.25], [6.64, 6.75, 18.1], [5.07, 3.31, 18.1], [7.42, 2.24, 18.92], [8.97, 5.69, 18.92], [6.63, 4.64, 19.78], [5.08, 1.19, 19.77], [8.98, 3.57, 20.6], [7.41, 0.12, 20.59], [6.64, 2.51, 21.44], [5.07, 5.95, 21.44], [8.94, 1.44, 22.22], [7.45, 4.89, 22.22], [6.66, 0.39, 23.16], [5.04, 3.83, 23.16], [1.49, 2.11, 12.88]]}, "run_times": ["search for forms and paths on the learned potential PET-MAD, 13 runs (96 to 121 atoms): 2 to 438 s each on 8 vCPUs (AMD EPYC, Intel Xeon).", "search for forms and paths on the learned potential PET-MAD (121 atoms): 1,283 s on 16 vCPUs (Intel Xeon).", "r²SCAN relaxations of forms, paths and saddles in the DFT code, 20 runs (96 to 121 atoms): 153 to 2,464 s each on 8 vCPUs (AMD EPYC, Intel Xeon).", "r²SCAN single point, with a search for lower electronic states, in the DFT code, 2 runs (120 atoms): 49 to 53 s each on one H100.", "PBEsol stresses of the perfect crystal, for its lattice, in the DFT code (2 atoms): 13 s on 16 vCPUs (AMD EPYC).", "PBEsol single point, with a search for lower electronic states, in the DFT code, 6 runs (120 to 121 atoms): 23 to 31 s each on one H100.", "RPBE stresses of the perfect crystal, for its lattice, in the DFT code (2 atoms): 13 s on 16 vCPUs (AMD EPYC).", "RPBE single point, with a search for lower electronic states, in the DFT code, 6 runs (120 to 121 atoms): 24 to 44 s each on one H100.", "r²SCAN single point, with a search for lower electronic states, in the DFT code, 11 runs (121 atoms): 679 to 2,103 s each on 16 vCPUs (AMD EPYC, Intel Xeon, Intel Xeon Platinum 8375C).", "r²SCAN single point, with a search for lower electronic states, in the DFT code, 4 runs (96 to 97 atoms): 584 to 807 s each on 8 vCPUs (AMD EPYC).", "PBEsol single point, with a search for lower electronic states, in the DFT code, 4 runs (96 to 97 atoms): 351 to 420 s each on 8 vCPUs (AMD EPYC).", "RPBE single point, with a search for lower electronic states, in the DFT code, 4 runs (96 to 97 atoms): 338 to 365 s each on 8 vCPUs (AMD EPYC)."]}